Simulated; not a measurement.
{"series": "Ordered monolayers: R–PO(OH)₂ → RPO₃H* + ½ H₂; bare Ir(111); 2.62 molecules per nm²", "what_changes": "the tail", "about": "These values are gathered from the members' own records, and the series may have further members that aren't given here. A pair of members is compared in the methods that have both. The methods disagree on it if two put it in opposite orders, each by more than any stated margin, and it's otherwise too close to tell if one is within that margin. Signs are counted likewise. A percentage is null where the mean size is within the margin. Agreement between methods doesn't show that they're right.", "quantities": [{"quantity": "the energy of the equation, per molecule, in eV"}, {"quantity": "the change of work function, in eV", "methods_and_checks": ["Plane-wave PAW DFT in VASP 6.6.1, at 0 K with no vibrations. rev-vdW-DF2 relaxed the structures, and r²SCAN+rVV10, optB88-vdW and BEEF-vdW are single points on those. These calculations missed our marks against measured monolayers, as their changes of work function are off by 69 to 87%, mostly too negative, and their energies are unchecked. A second, harder search of 55 random layers found a packing over 0.1 eV lower for 3 of them, by up to 0.3 eV (16%). It moved their changes of work function, which depend strongly on the packing, by about 0.14 eV (12%) on average, and by up to 1.6 eV."], "members": [{"member": "R = 1H,1H,2H,2H-perfluorohexyl", "rev-vdW-DF2": 0.06, "r²SCAN+rVV10": 0.11, "optB88-vdW": 0.11, "BEEF-vdW": 0.2}, {"member": "R = pentafluorophenyl", "note": "A ring has leant over, and binds the metal through its own carbons, so its values are unlike an upright layer's, which in BEEF-vdW is often the lower. A proton has passed between the cell's heads, which hold 0 and 2 acidic H, so the equation gives only their average form.", "rev-vdW-DF2": 0.42, "r²SCAN+rVV10": 0.48, "optB88-vdW": 0.5, "BEEF-vdW": 0.63}, {"member": "R = 1H,1H,2H,2H-perfluorodecyl", "rev-vdW-DF2": -1.35, "r²SCAN+rVV10": -1.32, "optB88-vdW": -1.32, "BEEF-vdW": -1.21}], "agreement": {"margin": 0.3, "all methods": {"on_each_member's_sign": {"agree": 2, "disagree": 0, "too_close_to_tell": 1}, "on_each_pair's_order": {"agree": 3, "disagree": 0}}, "r²SCAN+rVV10 against rev-vdW-DF2": {"on_each_member's_sign": {"agree": 2, "disagree": 0, "too_close_to_tell": 1}, "on_each_pair's_order": {"agree": 3, "disagree": 0}, "mean_difference": 0.0467, "mean_absolute_difference_as_percent_of_the_mean_size": 7.7, "mean_absolute_difference_in_changes_between_members_as_percent_of_their_mean_size": 1.7}, "optB88-vdW against rev-vdW-DF2": {"on_each_member's_sign": {"agree": 2, "disagree": 0, "too_close_to_tell": 1}, "on_each_pair's_order": {"agree": 3, "disagree": 0}, "mean_difference": 0.0533, "mean_absolute_difference_as_percent_of_the_mean_size": 8.7, "mean_absolute_difference_in_changes_between_members_as_percent_of_their_mean_size": 2.8}, "BEEF-vdW against rev-vdW-DF2": {"on_each_member's_sign": {"agree": 2, "disagree": 0, "too_close_to_tell": 1}, "on_each_pair's_order": {"agree": 3, "disagree": 0}, "mean_difference": 0.163, "mean_absolute_difference_as_percent_of_the_mean_size": 26.8, "mean_absolute_difference_in_changes_between_members_as_percent_of_their_mean_size": 4.0}}}]}